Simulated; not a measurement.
{"series": "Wet etching by HF with H₃O⁺, with 3 further water molecules: Si(OH)₂R–NHSiH₃", "what_changes": "the group R on the centre", "about": "These values are gathered from the members' own records, and the series may have further members that aren't given here. A pair of members is compared in the methods that have both. The methods disagree on it if two put it in opposite orders, each by more than any stated margin, and it's otherwise too close to tell if one is within that margin. Signs are counted likewise. A percentage is null where the mean size is within the margin. Agreement between methods doesn't show that they're right.", "quantities": [{"quantity": "the free-energy barrier at 25 °C, in kJ/mol, as the largest rise from the separate reactants, their complex or an intermediate", "methods_and_checks": ["Each cluster is a free molecule, whose name gives the bond that breaks after a dash, or as atoms 1 and 2 of its SMILES, and one step's rate isn't a film's etch rate. The functionals' values are def2-TZVPD single points by PySCF 2.15.1, in SMD water unless another continuum is named, on B3LYP-D4's structures, which a learned potential proposed, and with B3LYP-D4's vibrations. Any CCSD(T) is Psi4 1.11's DLPNO, with MP2's correction to the basis limit and ωB97M-V's solvation. The separate reactants are the cluster alone, and the etchant with its waters, each at 1 mol/L but for water, which is pure. Every method's barrier is along the path whose top is the lowest found by ωB97M-V, though it may start from a minimum beside that path, and every method's highest free energy is on that same path, which needn't be the lowest by the other methods. These calculations missed their check against measurements. ωB97M-V's barriers are 13 kJ/mol (17%) off on average for molecules in water, and order 49 of 53 clearly different pairs rightly, but its differences are about as far off as the measured ones are large. Against films' etch rates it's 27 kJ/mol (30%) off for Si, Ge and their compounds, and 44 (54%) too low for metals' oxides. It orders only 24 of 35 clear pairs of films rightly, and wrongly makes nitride faster than silica in dilute HF, and Ge slower than Si in H₂O₂.", "The etchant's parts start together, and the cost of bringing them together from a dilute bath is left out."], "members": [{"member": "SiH(OH)₂–NHSiH₃", "note": "Associative. Its zero leaves out the coming together of HF and H₃O⁺ from a dilute bath, whose free energy is +21 kJ/mol by ωB97M-V at 1 mol/L, from three waters round each.", "ωB97M-V": 24.5, "PBE0-D3(BJ)": 28.5, "r²SCAN-D4": 26.8, "LC-ωPBE-D3(BJ)": 29.8, "CCSD(T)": 27.8, "ωB97M-V in C-PCM": 17.7}, {"member": "Si(CH₃)(OH)₂–NHSiH₃", "note": "Associative. Its zero leaves out the coming together of HF and H₃O⁺ from a dilute bath, whose free energy is +21 kJ/mol by ωB97M-V at 1 mol/L, from three waters round each.", "ωB97M-V": 21.0, "PBE0-D3(BJ)": 25.5, "r²SCAN-D4": 23.2, "LC-ωPBE-D3(BJ)": 23.8, "ωB97M-V in C-PCM": 15.7}, {"member": "Si(CH₂SiH₃)(OH)₂–NHSiH₃", "note": "Associative. Its zero leaves out the coming together of HF and H₃O⁺ from a dilute bath, whose free energy is +21 kJ/mol by ωB97M-V at 1 mol/L, from three waters round each.", "ωB97M-V": 23.2, "PBE0-D3(BJ)": 28.0, "r²SCAN-D4": 25.2, "LC-ωPBE-D3(BJ)": 27.0, "ωB97M-V in C-PCM": 16.9}, {"member": "SiCl(OH)₂–NHSiH₃", "note": "Associative. Its zero leaves out the coming together of HF and H₃O⁺ from a dilute bath, whose free energy is +21 kJ/mol by ωB97M-V at 1 mol/L, from three waters round each.", "ωB97M-V": 44.4, "PBE0-D3(BJ)": 50.1, "r²SCAN-D4": 45.8, "LC-ωPBE-D3(BJ)": 47.9, "ωB97M-V in C-PCM": 38.1}, {"member": "Si(OPO(OH)₂)(OH)₂–NHSiH₃", "note": "Associative. Its zero leaves out the coming together of HF and H₃O⁺ from a dilute bath, whose free energy is +21 kJ/mol by ωB97M-V at 1 mol/L, from three waters round each.", "ωB97M-V": 15.8, "PBE0-D3(BJ)": 17.6, "r²SCAN-D4": 14.9, "LC-ωPBE-D3(BJ)": 21.7, "ωB97M-V in C-PCM": 17.7}, {"member": "Si(OSi(OH)₃)(OH)₂–NHSiH₃", "note": "Associative. Its zero leaves out the coming together of HF and H₃O⁺ from a dilute bath, whose free energy is +21 kJ/mol by ωB97M-V at 1 mol/L, from three waters round each.", "ωB97M-V": 26.6, "PBE0-D3(BJ)": 28.7, "r²SCAN-D4": 22.8, "LC-ωPBE-D3(BJ)": 33.5, "ωB97M-V in C-PCM": 22.6}], "agreement": {"margin": 4.0, "all methods": {"on_each_member's_sign": {"agree": 6, "disagree": 0}, "on_each_pair's_order": {"agree": 6, "disagree": 0, "too_close_to_tell": 9}}, "PBE0-D3(BJ) against ωB97M-V": {"on_each_member's_sign": {"agree": 6, "disagree": 0}, "on_each_pair's_order": {"agree": 9, "disagree": 0, "too_close_to_tell": 6}, "mean_difference": 3.82, "mean_absolute_difference_as_percent_of_the_mean_size": 14.7, "mean_absolute_difference_in_changes_between_members_as_percent_of_their_mean_size": 17.4}, "r²SCAN-D4 against ωB97M-V": {"on_each_member's_sign": {"agree": 6, "disagree": 0}, "on_each_pair's_order": {"agree": 9, "disagree": 0, "too_close_to_tell": 6}, "mean_difference": 0.533, "mean_absolute_difference_as_percent_of_the_mean_size": 8.1, "mean_absolute_difference_in_changes_between_members_as_percent_of_their_mean_size": 25.1}, "LC-ωPBE-D3(BJ) against ωB97M-V": {"on_each_member's_sign": {"agree": 6, "disagree": 0}, "on_each_pair's_order": {"agree": 9, "disagree": 0, "too_close_to_tell": 6}, "mean_difference": 4.7, "mean_absolute_difference_as_percent_of_the_mean_size": 18.1, "mean_absolute_difference_in_changes_between_members_as_percent_of_their_mean_size": 18.1}, "ωB97M-V in C-PCM against ωB97M-V": {"on_each_member's_sign": {"agree": 6, "disagree": 0}, "on_each_pair's_order": {"agree": 7, "disagree": 0, "too_close_to_tell": 8}, "mean_difference": -4.47, "mean_absolute_difference_as_percent_of_the_mean_size": 19.7, "mean_absolute_difference_in_changes_between_members_as_percent_of_their_mean_size": 31.9}}}, {"quantity": "the path's highest free energy above the separate reactants at 25 °C, in kJ/mol", "methods_and_checks": ["Each cluster is a free molecule, whose name gives the bond that breaks after a dash, or as atoms 1 and 2 of its SMILES, and one step's rate isn't a film's etch rate. The functionals' values are def2-TZVPD single points by PySCF 2.15.1, in SMD water unless another continuum is named, on B3LYP-D4's structures, which a learned potential proposed, and with B3LYP-D4's vibrations. Any CCSD(T) is Psi4 1.11's DLPNO, with MP2's correction to the basis limit and ωB97M-V's solvation. The separate reactants are the cluster alone, and the etchant with its waters, each at 1 mol/L but for water, which is pure. Every method's barrier is along the path whose top is the lowest found by ωB97M-V, though it may start from a minimum beside that path, and every method's highest free energy is on that same path, which needn't be the lowest by the other methods. These calculations missed their check against measurements. ωB97M-V's barriers are 13 kJ/mol (17%) off on average for molecules in water, and order 49 of 53 clearly different pairs rightly, but its differences are about as far off as the measured ones are large. Against films' etch rates it's 27 kJ/mol (30%) off for Si, Ge and their compounds, and 44 (54%) too low for metals' oxides. It orders only 24 of 35 clear pairs of films rightly, and wrongly makes nitride faster than silica in dilute HF, and Ge slower than Si in H₂O₂.", "The etchant's parts start together, and the cost of bringing them together from a dilute bath is left out."], "members": [{"member": "SiH(OH)₂–NHSiH₃", "ωB97M-V": 24.5, "PBE0-D3(BJ)": 28.5, "r²SCAN-D4": 26.8, "LC-ωPBE-D3(BJ)": 29.8, "CCSD(T)": 27.8, "ωB97M-V in C-PCM": 17.7}, {"member": "Si(CH₃)(OH)₂–NHSiH₃", "ωB97M-V": 21.0, "PBE0-D3(BJ)": 25.5, "r²SCAN-D4": 23.2, "LC-ωPBE-D3(BJ)": 23.8, "ωB97M-V in C-PCM": 15.7}, {"member": "Si(CH₂SiH₃)(OH)₂–NHSiH₃", "ωB97M-V": 23.2, "PBE0-D3(BJ)": 28.0, "r²SCAN-D4": 25.2, "LC-ωPBE-D3(BJ)": 27.0, "ωB97M-V in C-PCM": 16.9}, {"member": "SiCl(OH)₂–NHSiH₃", "ωB97M-V": 44.4, "PBE0-D3(BJ)": 50.1, "r²SCAN-D4": 45.8, "LC-ωPBE-D3(BJ)": 47.9, "ωB97M-V in C-PCM": 38.1}, {"member": "Si(OPO(OH)₂)(OH)₂–NHSiH₃", "ωB97M-V": 3.0, "PBE0-D3(BJ)": 4.4, "r²SCAN-D4": 0.0, "LC-ωPBE-D3(BJ)": 7.2, "ωB97M-V in C-PCM": 0.9}, {"member": "Si(OSi(OH)₃)(OH)₂–NHSiH₃", "ωB97M-V": 26.6, "PBE0-D3(BJ)": 28.7, "r²SCAN-D4": 22.8, "LC-ωPBE-D3(BJ)": 33.5, "ωB97M-V in C-PCM": 22.6}], "agreement": {"margin": 4.0, "all methods": {"on_each_member's_sign": {"agree": 5, "disagree": 0, "too_close_to_tell": 1}, "on_each_pair's_order": {"agree": 9, "disagree": 0, "too_close_to_tell": 6}}, "PBE0-D3(BJ) against ωB97M-V": {"on_each_member's_sign": {"agree": 5, "disagree": 0, "too_close_to_tell": 1}, "on_each_pair's_order": {"agree": 9, "disagree": 0, "too_close_to_tell": 6}, "mean_difference": 3.75, "mean_absolute_difference_as_percent_of_the_mean_size": 15.8, "mean_absolute_difference_in_changes_between_members_as_percent_of_their_mean_size": 13.4}, "r²SCAN-D4 against ωB97M-V": {"on_each_member's_sign": {"agree": 5, "disagree": 0, "too_close_to_tell": 1}, "on_each_pair's_order": {"agree": 9, "disagree": 0, "too_close_to_tell": 6}, "mean_difference": 0.183, "mean_absolute_difference_as_percent_of_the_mean_size": 10.3, "mean_absolute_difference_in_changes_between_members_as_percent_of_their_mean_size": 20.7}, "LC-ωPBE-D3(BJ) against ωB97M-V": {"on_each_member's_sign": {"agree": 5, "disagree": 0, "too_close_to_tell": 1}, "on_each_pair's_order": {"agree": 10, "disagree": 0, "too_close_to_tell": 5}, "mean_difference": 4.42, "mean_absolute_difference_as_percent_of_the_mean_size": 18.6, "mean_absolute_difference_in_changes_between_members_as_percent_of_their_mean_size": 11.7}, "ωB97M-V in C-PCM against ωB97M-V": {"on_each_member's_sign": {"agree": 5, "disagree": 0, "too_close_to_tell": 1}, "on_each_pair's_order": {"agree": 10, "disagree": 0, "too_close_to_tell": 5}, "mean_difference": -5.13, "mean_absolute_difference_as_percent_of_the_mean_size": 21.6, "mean_absolute_difference_in_changes_between_members_as_percent_of_their_mean_size": 13.9}}}]}